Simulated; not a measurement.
{"formula": "K2PtTe3O12", "space_group": "R-3m", "property": "effective masses", "method": {"name": "r²SCAN without spin–orbit coupling or phonons, as the bare bands' conductivity masses, averaged over each edge's carriers at 300 K", "program": "The DFT code and BoltzTraP2 26.3.1"}, "notes": ["A carrier's mass is the harmonic mean over directions.", "The distance to the next band is the least at one k-point, among the states within 0.1 eV of the edge.", "Spin–orbit coupling on its heavy atoms can change the masses markedly.", "The remaining notes are on the crystal's structure and ground state.", "In our tests on compounds of Rh, Ir, Pd, Pt or Au with oxygen or a halogen, the gap in r²SCAN was typically 30 to 50% narrower than HSE06's, which may itself be too wide.", "With spin–orbit coupling a gap in r²SCAN is usually too narrow, so it needn't be nearer the real one than the gap without."], "caution": "Some of these results are doubtful; see the notes after them.", "structure": {"cell": {"a": 7.224, "c": 16.973}, "sites": [["K", "6c", 0, 0, 0.3719], ["Pt", "3a", 0, 0, 0], ["Te", "9d", 0.5, 0, 0.5], ["O", "18h", 0.1311, 0.8689, 0.1889], ["O", "18h", 0.1395, 0.8605, 0.9428]], "relaxed_in": "r²SCAN", "starting_structure": "a guess, made by putting other elements into another crystal's structure, and relaxing or resizing it with learned potentials"}, "values": {"electron_mass_mₑ": 0.59, "electron_masses_by_direction_mₑ": {"in the ab plane": 0.55, "along c": 0.7}, "electron_density_of_states_mass_mₑ": 0.57, "effective_density_of_conduction_states_at_300_K_per_cm3": 1.1e+19, "conduction_bottom_at": "Γ", "distance_to_the_next_conduction_band_eV": 1.16, "hole_mass_mₑ": 3.0, "hole_masses_by_direction_mₑ": {"in the ab plane": 4.6, "along c": 1.8}, "hole_density_of_states_mass_mₑ": 6.4, "effective_density_of_valence_states_at_300_K_per_cm3": 4e+20, "valence_top_at": "Γ", "distance_to_the_next_valence_band_eV": 0.0}, "ground_state": {"method": "r²SCAN", "program": "dft", "energy_above_hull_meV_per_atom": 0, "magnetic_order": "none"}, "notes_on_the_results": {"notes": ["Two bands meet at the valence top, to within 5 meV."], "on_the_method": {"known_error": "We have no test on bands as narrow as its holes', whose masses depend strongly on the functional, and whose real carriers often hop as small polarons."}}, "run_times": {"this_property": ["r²SCAN single point with band energies (18 atoms, 50 k-points, bands at 32 k-points): 12 s on 4 vCPUs (AMD EPYC).", "r²SCAN single point with band energies, 4 runs (18 atoms, 50 k-points): from 12 s (bands at 184 k-points) to 24 s (bands at 320 k-points) on 16 vCPUs (AMD EPYC), summing to 68 s.", "BoltzTraP2, band interpolation and Boltzmann transport (18 atoms, 3 bands, 400 irreducible k-points): 3 s on 4 vCPUs (Intel Xeon).", "Together these used 19 vCPU-minutes."]}}